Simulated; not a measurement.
{"formula": "Cs2NbSBr5", "space_group": "I4mm", "property": "effective masses", "method": {"name": "r²SCAN+rVV10 without spin–orbit coupling or phonons, as the bare bands' conductivity masses, averaged over each edge's carriers at 300 K", "program": "The DFT code and BoltzTraP2 26.3.1", "known_error": "In our tests against HSE06 with spin–orbit coupling, r²SCAN's mean masses were 8% off for the electrons of 12 semiconductors and 13% off for the holes of nine, which were mostly too light."}, "notes": ["A carrier's mass is the harmonic mean over directions.", "The distance to the next band is the least at one k-point, among the states within 0.1 eV of the edge.", "Spin–orbit coupling splits a degenerate valence top, and can make the holes' density-of-states mass lighter.", "Coordinates of k are in the reciprocal axes of the conventional cell.", "The remaining notes are on the crystal's structure and ground state.", "The gap of a halide in r²SCAN+rVV10 is typically 25 to 35% too narrow, by our tests."], "values": {"electron_mass_mₑ": 1.7, "electron_masses_by_direction_mₑ": {"in the ab plane": 1.2, "along c": 17}, "electron_density_of_states_mass_mₑ": 2.4, "effective_density_of_conduction_states_at_300_K_per_cm3": 9.2e+19, "conduction_bottom_at": "zone-boundary point k = (0, 0, 1)", "distance_to_the_next_conduction_band_eV": 0.7, "hole_mass_mₑ": 1.9, "hole_masses_by_direction_mₑ": {"in the ab plane": 3.0, "along c": 1.1}, "hole_density_of_states_mass_mₑ": 4.0, "effective_density_of_valence_states_at_300_K_per_cm3": 2e+20, "valence_top_at": "Γ", "distance_to_the_next_valence_band_eV": 0.0}, "structure": {"cell": {"a": 7.438, "c": 10.81}, "sites": [["Cs", "4b", 0, 0.5, 0], ["Nb", "2a", 0, 0, 0.2253], ["S", "2a", 0, 0, 0.023], ["Br", "2a", 0, 0, 0.4844], ["Br", "8c", 0.2436, 0.2436, 0.2514]], "relaxed_in": "r²SCAN+rVV10", "starting_structure": "a guess, made by putting other elements into another crystal's structure, and relaxing or resizing it with learned potentials"}, "ground_state": {"method": "r²SCAN+rVV10", "program": "dft", "energy_above_hull_meV_per_atom": 0, "magnetic_order": "none"}, "notes_on_the_results": {"notes": ["Two bands meet at the valence top, to within 5 meV."]}, "run_times": {"this_property": ["r²SCAN+rVV10 single point with band energies (9 atoms, 3×3×3 k-mesh, bands at 27 k-points): 15 s on 4 vCPUs (Intel Xeon).", "r²SCAN+rVV10 single point with band energies, 4 runs (9 atoms, 3×3×3 k-mesh): from 8 s (bands at 161 k-points) to 17 s (bands at 320 k-points) on 16 vCPUs, summing to 46 s.", "BoltzTraP2, band interpolation and Boltzmann transport (9 atoms, 5 bands, 401 irreducible k-points): 5 s on 4 vCPUs (AMD EPYC).", "Together these used 14 vCPU-minutes."]}}